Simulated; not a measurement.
{"formula": "LaRh6Sn3Si", "space_group": "P-6m2", "property": "plasma frequency and Fermi velocity", "method": {"name": "r²SCAN", "program": "The DFT code and BoltzTraP2 26.3.1", "known_error": "In our tests on 28 metals, its plasma frequencies missed the measured ones by 13% in the median and were mostly too high, most of all in the magnets Fe and FeSn, at 1.7 and 2.6 times the measured."}, "notes": ["BoltzTraP2 interpolated the bands from 1536 irreducible k-points. The sums over the Fermi surface are at 300 K, without spin–orbit coupling. The plasma frequency is Drude's, unscreened. All electrons are taken to have one mean free path λ, which isn't calculated. Correlations that make electrons heavier are left out."], "values": {"plasma_frequency_eV": 3.03, "rms_fermi_velocity_1e5_m_per_s": 3.52, "resistivity_times_mean_free_path_1e-16_ohm_m2": 21.9, "lowest_plasma_frequency_eV": 2.97, "highest_plasma_frequency_eV": 3.13, "resistivity_times_mean_free_path_along_best_axis_1e-16_ohm_m2": 21.8, "resistivity_times_mean_free_path_along_worst_axis_1e-16_ohm_m2": 22.2}, "structure": {"cell": {"a": 7.463, "c": 3.976}, "sites": [["La", "1a", 0, 0, 0], ["Rh", "3j", 0.5205, 0.4795, 0], ["Rh", "3k", 0.2106, 0.7894, 0.5], ["Sn", "3k", 0.8028, 0.1972, 0.5], ["Si", "1c", "1/3", "2/3", 0]], "relaxed_in": "r²SCAN", "starting_structure": "a guess, made by putting other elements into another crystal's structure, and relaxing or resizing it with learned potentials"}, "ground_state": {"method": "r²SCAN", "program": "dft", "energy_above_hull_meV_per_atom": 0, "magnetic_order": "none"}, "notes_on_the_results": {"notes": ["The plasma frequency is 2.97 eV in the ab plane and 3.13 along c, with a root mean square of 3.03. On their own k-mesh, these sums have 0.49 states per eV and atom at the Fermi level.", "The resistivity times λ is 21.8 × 10⁻¹⁶ Ω m² in the ab plane and 22.2 along c, with a harmonic mean of 21.9."]}, "run_times": {"this_property": ["r²SCAN single point with band energies (11 atoms, 270 k-points, bands at 56 k-points): 58 s on 4 vCPUs (AMD EPYC).", "r²SCAN single point with band energies, 9 runs (11 atoms, 270 k-points): from 13 s (bands at 108 k-points) to 42 s (bands at 768 k-points) on 16 vCPUs (AMD EPYC), summing to 4.6 min.", "BoltzTraP2, band interpolation and Boltzmann transport, 5 runs (11 atoms): from 3 s (6 bands, 56 irreducible k-points) to 19 s (7 bands, 1,536 irreducible k-points) on 4 vCPUs (AMD EPYC), summing to 34 s.", "Together these used 80 vCPU-minutes."]}}